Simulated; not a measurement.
{"material": "F-43m LuNiSb(110) on F-43m GaP(110)", "family": "junctions of semiconductors and insulators", "design": {"substrate": "GaP", "film": "LuNiSb", "fit": 1}, "method": "One abrupt interface between two stoichiometric slabs in vacuum, at 0 K, with the film strained to the substrate. Indices are on the axes of each space group's standard setting. Each crystal was relaxed beforehand in r²SCAN+rVV10 in VASP. The learned potential PET-MAD ranked its faces and endings, and with D3 chose the arrangement, and but for magnetic metals and some other magnets set the film's thinning and inner displacements and each slab's far face, which DFT holds as they are. r²SCAN+rVV10 in our DFT code (PAW, 480 eV, dipole correction) relaxed up to 6 Å on each side of the interface, and the same atoms of each slab alone, for up to three pairs of endings. The values are those of the pair with the highest work of separation less the cost of its two cuts, which is the potential's less what the bare slabs gain in DFT. Band edges are those of the unstrained bulk crystals in HSE06, plus any spin–orbit shift from r²SCAN in VASP, lined up by the atoms' potentials in each slab's middle, and followed to the interface along any field there.", "check_against_measurements": {"summary": "The valence offsets were compared with published measurements on 103 pairs, whatever face was measured, and the conduction offsets on 40, many of them derived from measured gaps. They were 0.91 and 0.93 eV off (root mean square). Half of the valence offsets were within 0.38 eV, but 19 missed by over 1 eV, and the worst by 3.9 eV. Sorted afterwards, those with a face that is said to be made neutral by a partly filled plane, or with a warning of a field, did no better than predicting no change, and those with a gap of over 6 eV were about 1.2 eV off. The work and the dipole are unchecked. About a fifth of the library was added after this comparison: most of its magnets, ordered alloys and semimetals, every crystal of over 24 atoms, and those with Pr, Nd or a noble gas.", "properties": {"valence offset": {"bar": "missed, with a mean error in a change of 0.92 eV, against a bar of 0.35 and 1.76 for predicting no change", "least_change_taken_as_resolved": "0.95 eV"}, "conduction offset": {"bar": "missed, with a mean error in a change of 0.70 eV, against a bar of 0.35 and 1.42 for predicting no change", "least_change_taken_as_resolved": "0.95 eV"}}}, "known_limit": "Where our DFT code holds a lanthanide's 4f shell in the core, it uses pslibrary's PAW files with an added f projector. That projector was set by agreement with VASP, so a repeat in VASP isn't wholly independent. Our DFT code often warns that a k-mesh, which is shifted off Γ, lacks the crystal's symmetry. For 107 bulk crystals with that warning, the HSE06 gaps were within 0.1 eV of VASP's. Its effect on the slabs is untested.", "warnings": ["The 4f electrons of Lu are held in the core, as for a trivalent atom, by pslibrary's PAW files with an added f projector that was set by agreement with VASP.", "Nothing tests how far the two crystals would react in time, or whether this interface could be grown. Other faces, endings or oxygen contents can give very different values."], "substrate": {"formula": "GaP", "space_group": "F-43m", "lattice_lengths_A": [5.434, 5.434, 5.434], "face": "(110)", "cells_in_the_ending": 1, "outer_planes_before_relaxing": "GaP, GaP at 1.9 Å", "on_the_relaxed_bare_face": "each element's outermost atom lies at a depth of 0.0 Å for P and 0.6 Å for Ga", "hse06_gap_eV": 2.21, "r2scan_rvv10_gap_without_spin_orbit_coupling_eV": 1.79, "spin_orbit_coupling_included": true, "bare_ionisation_energy_eV": 5.75, "bare_electron_affinity_eV": 3.53}, "film": {"formula": "LuNiSb", "space_group": "F-43m", "lattice_lengths_A": [6.199, 6.199, 6.199], "face": "(110)", "cells_in_the_ending": 1, "outer_planes_before_relaxing": "LuNiSb, LuNiSb at 2.2 Å", "on_the_relaxed_bare_face": "each element's outermost atom lies at a depth of 0.0 Å for Sb, 0.1 Å for Lu and 0.3 Å for Ni", "note": "The lattice lengths are the unstrained crystal's, and the bare levels the strained film's.", "hse06_gap_eV": 0.34, "r2scan_rvv10_gap_without_spin_orbit_coupling_eV": 0.32, "spin_orbit_coupling_included": true, "bare_ionisation_energy_eV": 3.86, "bare_electron_affinity_eV": 3.51}, "fit": "3 cells of LuNiSb(110) on 4 of GaP(110), with [1-1-2] along [1-10], in 83.5 Å² and 179 atoms; the film is strained by +1.2% and +1.2% in the plane and −0.8% along its normal", "values": {"valence_offset_eV": 1.0, "conduction_offset_eV": -0.87, "work_of_separation_J_per_m2": 1.52, "shortest_distance_across_A": 2.29, "interface_dipole_eV": -0.89, "alignment": "straddling (type I), with the lower conduction edge in LuNiSb and the higher valence edge in LuNiSb"}, "standard_errors": {}, "definitions": {"valence_offset_eV": "The film's valence edge less the substrate's.", "conduction_offset_eV": "The film's conduction edge less the substrate's.", "work_of_separation_J_per_m2": "The energy to part the interface into two relaxed slabs, with the film still strained.", "shortest_distance_across_A": "The shortest distance between an atom of the substrate and one of the film.", "interface_dipole_eV": "How far joining raises the film's levels against the substrate's, from where a common vacuum level puts them."}, "search": ["the learned potential PET-MAD, with D3's dispersion, relaxed 32 placings, and has a work of separation of 1.51 J/m² for this one", "GaP ends, before relaxing and in one cell of its face, in GaP, GaP at 1.9 Å", "LuNiSb ends, before relaxing and in one cell of its face, in LuNiSb, LuNiSb at 2.2 Å"], "other_endings": [], "bonding": "shortest distance across 2.29 Å (Ni–P, the film's atom first); contacts within 1.17 times their covalent radii and 0.7 Å of both atoms' shortest: Ni–P 2.4 per nm² at 2.29–2.36 Å, Ni–Ga 2.4 per nm² at 2.38–2.40 Å, Lu–P 4.8 per nm² at 2.64–2.94 Å, Sb–P 1.2 per nm² at 2.68 Å, Sb–Ga 3.6 per nm² at 2.87–2.97 Å, Lu–Ga 3.6 per nm² at 2.90–3.02 Å", "structure": {"cell_A": [[7.685, 0.0, 0.0], [0.0, 10.869, 0.0], [0.0, 0.0, 56.0]], "symbols": "Ga P Ga P Ga P Ga P Ga P Ga P Ga P Ga P Ga P Ga P Ga P Ga P Ga P Ga P Ga P Ga P Ga P Ga P Ga P Ga P Ga P Ga P Ga P Ga P Ga P Ga P Ga P Ga P Ga P Ga P Ga P Ga P Ga P Ga P Ga P Ga P Ga P Ga P Ga P Ga P Lu Ni Sb Lu Ni Sb Lu Ni Sb Lu Ni Sb Lu Ni Sb Lu Ni Sb Lu Ni Sb Lu Ni Sb Lu Ni Sb Lu Ni Sb Lu Ni Sb Lu Ni Sb Lu Ni Sb Lu Ni Sb Lu Ni Sb Lu Ni Sb Lu Ni Sb Lu Ni Sb Lu Ni Sb Lu Ni Sb Lu Ni Sb Lu Ni Sb Lu Ni Sb Lu Ni Sb Lu Ni Sb Lu Ni Sb Lu Ni Sb Lu Ni Sb Lu Ni Sb Lu Ni Sb Lu Ni Sb Lu Ni Sb Lu Ni Sb", "substrate_atoms": 80, "positions_from_the_learned_potential_A": [[1.92, 2.34, 7.88], [7.68, 1.2, 7.28], [7.68, 0.0, 9.33], [1.92, 4.08, 9.42], [1.92, 2.7, 11.35], [7.68, 1.34, 11.31], [0.0, 0.0, 13.24], [1.92, 4.08, 13.24], [1.92, 2.72, 15.17], [0.0, 1.36, 15.17], [0.0, 0.0, 17.09], [1.92, 4.08, 17.09], [1.92, 2.72, 19.01], [0.0, 1.36, 19.01], [7.68, 0.02, 20.93], [1.89, 4.0, 20.97], [1.93, 2.62, 22.91], [7.62, 1.34, 22.94], [7.35, 10.6, 24.65], [1.97, 3.99, 24.84], [1.92, 7.77, 7.88], [7.68, 6.64, 7.28], [7.68, 5.44, 9.33], [1.92, 9.51, 9.42], [1.92, 8.14, 11.35], [7.68, 6.77, 11.31], [0.0, 5.43, 13.24], [1.92, 9.51, 13.24], [1.92, 8.15, 15.17], [0.0, 6.79, 15.17], [0.0, 5.43, 17.09], [1.92, 9.51, 17.09], [1.92, 8.15, 19.01], [0.0, 6.79, 19.01], [0.04, 5.43, 20.91], [1.93, 9.56, 20.94], [1.9, 8.23, 22.87], [0.04, 6.79, 22.82], [0.14, 5.54, 24.79], [1.93, 9.76, 24.77], [5.76, 2.34, 7.88], [3.84, 1.2, 7.28], [3.84, 0.0, 9.33], [5.76, 4.08, 9.42], [5.77, 2.7, 11.35], [3.84, 1.34, 11.31], [3.84, 0.0, 13.24], [5.76, 4.08, 13.24], [5.76, 2.72, 15.17], [3.84, 1.36, 15.17], [3.84, 0.0, 17.09], [5.76, 4.08, 17.09], [5.76, 2.72, 19.01], [3.84, 1.36, 19.01], [3.87, 0.01, 20.91], [5.78, 4.12, 20.92], [5.83, 2.88, 22.89], [3.96, 1.46, 22.81], [4.05, 10.8, 24.48], [5.88, 4.1, 24.94], [5.76, 7.77, 7.88], [3.84, 6.64, 7.28], [3.84, 5.44, 9.33], [5.76, 9.51, 9.42], [5.77, 8.14, 11.35], [3.84, 6.77, 11.31], [3.84, 5.43, 13.24], [5.76, 9.51, 13.24], [5.76, 8.15, 15.17], [3.84, 6.79, 15.17], [3.84, 5.43, 17.09], [5.76, 9.51, 17.09], [5.76, 8.15, 19.01], [3.84, 6.79, 19.01], [3.79, 5.38, 20.88], [5.77, 9.5, 20.91], [5.7, 7.98, 22.68], [3.74, 6.76, 22.74], [3.75, 5.77, 24.85], [5.59, 9.06, 24.68], [5.72, 5.63, 48.64], [3.12, 6.52, 48.49], [0.61, 7.46, 48.72], [1.86, 5.62, 46.48], [6.98, 6.53, 46.46], [7.01, 3.83, 46.47], [5.71, 5.62, 44.29], [3.16, 6.54, 44.3], [0.6, 7.44, 44.29], [1.87, 5.62, 42.13], [7.0, 6.53, 42.13], [7.0, 3.82, 42.12], [3.15, 9.25, 39.95], [3.16, 6.53, 39.95], [0.6, 7.44, 39.95], [1.87, 5.62, 37.78], [7.0, 6.53, 37.78], [7.0, 3.82, 37.78], [5.71, 5.62, 35.61], [3.16, 6.53, 35.61], [0.6, 7.44, 35.6], [1.87, 5.62, 33.43], [7.0, 6.53, 33.43], [7.0, 3.82, 33.43], [5.72, 5.61, 31.29], [3.16, 6.56, 31.31], [0.58, 7.48, 31.28], [1.82, 5.62, 29.22], [7.02, 6.55, 29.15], [6.97, 3.81, 29.07], [5.74, 5.78, 26.98], [3.2, 6.43, 27.09], [0.72, 7.33, 26.95], [0.6, 2.01, 48.64], [5.68, 2.89, 48.49], [3.18, 3.84, 48.72], [4.43, 2.0, 46.48], [1.86, 2.9, 46.46], [1.89, 0.2, 46.47], [0.59, 2.0, 44.29], [5.72, 2.92, 44.3], [3.16, 3.82, 44.29], [4.43, 2.0, 42.13], [1.88, 2.91, 42.13], [1.88, 0.2, 42.12], [5.71, 5.62, 39.95], [5.72, 2.91, 39.95], [3.16, 3.82, 39.95], [4.43, 2.0, 37.78], [1.88, 2.91, 37.78], [1.88, 0.2, 37.78], [0.59, 2.0, 35.61], [5.72, 2.91, 35.61], [3.16, 3.82, 35.6], [4.43, 2.0, 33.43], [1.88, 2.91, 33.43], [1.88, 0.2, 33.43], [0.59, 1.97, 31.24], [5.73, 2.9, 31.28], [3.15, 3.8, 31.28], [4.41, 1.97, 29.18], [1.79, 2.86, 29.04], [1.89, 0.17, 28.91], [0.57, 2.2, 26.67], [5.67, 3.04, 26.94], [3.22, 3.87, 27.2], [3.16, 9.25, 48.64], [0.56, 10.14, 48.49], [5.74, 0.21, 48.72], [6.99, 9.25, 46.48], [4.42, 10.15, 46.46], [4.45, 7.45, 46.47], [3.15, 9.25, 44.29], [0.6, 10.16, 44.3], [5.72, 0.2, 44.29], [6.99, 9.25, 42.13], [4.44, 10.16, 42.13], [4.44, 7.44, 42.12], [0.59, 2.0, 39.95], [0.6, 10.16, 39.95], [5.72, 0.2, 39.95], [6.99, 9.25, 37.78], [4.44, 10.16, 37.78], [4.44, 7.44, 37.78], [3.15, 9.25, 35.61], [0.6, 10.16, 35.61], [5.72, 0.2, 35.6], [6.99, 9.25, 33.43], [4.44, 10.16, 33.43], [4.44, 7.44, 33.43], [3.14, 9.28, 31.24], [0.59, 10.16, 31.2], [5.74, 0.16, 31.25], [7.02, 9.26, 28.97], [4.46, 10.15, 29.04], [4.45, 7.44, 29.17], [3.5, 9.0, 26.73], [0.74, 10.22, 26.72], [5.68, 0.46, 26.93]], "relaxed_positions_A": [[1.92, 2.34, 7.88], [7.68, 1.2, 7.28], [7.68, 0.0, 9.33], [1.92, 4.08, 9.42], [1.92, 2.7, 11.35], [7.68, 1.34, 11.31], [0.0, 0.0, 13.24], [1.92, 4.08, 13.24], [1.92, 2.72, 15.17], [0.0, 1.36, 15.17], [0.0, 0.0, 17.09], [1.92, 4.08, 17.09], [1.92, 2.72, 19.01], [0.0, 1.36, 19.01], [7.68, 0.02, 20.95], [1.9, 3.99, 20.97], [1.92, 2.63, 22.94], [7.61, 1.35, 22.93], [7.36, 10.61, 24.66], [1.96, 3.99, 24.88], [1.92, 7.77, 7.88], [7.68, 6.64, 7.28], [7.68, 5.44, 9.33], [1.92, 9.51, 9.42], [1.92, 8.14, 11.35], [7.68, 6.77, 11.31], [0.0, 5.43, 13.24], [1.92, 9.51, 13.24], [1.92, 8.15, 15.17], [0.0, 6.79, 15.17], [0.0, 5.43, 17.09], [1.92, 9.51, 17.09], [1.92, 8.15, 19.01], [0.0, 6.79, 19.01], [0.05, 5.43, 20.92], [1.93, 9.55, 20.94], [1.91, 8.25, 22.9], [0.06, 6.78, 22.83], [0.13, 5.53, 24.82], [1.94, 9.8, 24.77], [5.76, 2.34, 7.88], [3.84, 1.2, 7.28], [3.84, 0.0, 9.33], [5.76, 4.08, 9.42], [5.77, 2.7, 11.35], [3.84, 1.34, 11.31], [3.84, 0.0, 13.24], [5.76, 4.08, 13.24], [5.76, 2.72, 15.17], [3.84, 1.36, 15.17], [3.84, 0.0, 17.09], [5.76, 4.08, 17.09], [5.76, 2.72, 19.01], [3.84, 1.36, 19.01], [3.87, 0.02, 20.94], [5.78, 4.13, 20.92], [5.83, 2.89, 22.91], [3.95, 1.47, 22.82], [4.09, 10.85, 24.56], [5.86, 4.1, 24.96], [5.76, 7.77, 7.88], [3.84, 6.64, 7.28], [3.84, 5.44, 9.33], [5.76, 9.51, 9.42], [5.77, 8.14, 11.35], [3.84, 6.77, 11.31], [3.84, 5.43, 13.24], [5.76, 9.51, 13.24], [5.76, 8.15, 15.17], [3.84, 6.79, 15.17], [3.84, 5.43, 17.09], [5.76, 9.51, 17.09], [5.76, 8.15, 19.01], [3.84, 6.79, 19.01], [3.78, 5.38, 20.89], [5.77, 9.5, 20.91], [5.71, 7.97, 22.7], [3.74, 6.75, 22.76], [3.76, 5.78, 24.9], [5.6, 9.05, 24.69], [5.71, 5.63, 48.65], [3.11, 6.51, 48.5], [0.6, 7.46, 48.74], [1.85, 5.62, 46.5], [6.97, 6.52, 46.48], [7.0, 3.82, 46.49], [5.7, 5.62, 44.31], [3.15, 6.53, 44.31], [0.58, 7.44, 44.31], [1.86, 5.62, 42.14], [6.99, 6.53, 42.14], [6.99, 3.81, 42.14], [3.14, 9.24, 39.97], [3.15, 6.53, 39.97], [0.59, 7.44, 39.97], [1.86, 5.62, 37.8], [6.99, 6.53, 37.8], [6.99, 3.81, 37.79], [5.7, 5.62, 35.62], [3.15, 6.53, 35.62], [0.59, 7.44, 35.62], [1.86, 5.62, 33.45], [6.99, 6.53, 33.45], [6.99, 3.81, 33.45], [5.71, 5.62, 31.3], [3.16, 6.55, 31.33], [0.58, 7.48, 31.3], [1.8, 5.62, 29.24], [7.01, 6.57, 29.17], [6.97, 3.81, 29.12], [5.75, 5.77, 27.01], [3.21, 6.43, 27.13], [0.72, 7.33, 26.97], [0.59, 2.0, 48.65], [5.67, 2.89, 48.5], [3.16, 3.83, 48.74], [4.41, 2.0, 46.5], [1.85, 2.9, 46.48], [1.88, 0.2, 46.49], [0.57, 2.0, 44.31], [5.71, 2.91, 44.31], [3.15, 3.81, 44.31], [4.42, 2.0, 42.14], [1.87, 2.91, 42.14], [1.87, 0.19, 42.14], [5.7, 5.62, 39.97], [5.71, 2.91, 39.97], [3.15, 3.81, 39.97], [4.42, 2.0, 37.8], [1.87, 2.91, 37.8], [1.87, 0.19, 37.79], [0.58, 2.0, 35.62], [5.71, 2.91, 35.62], [3.15, 3.81, 35.62], [4.42, 2.0, 33.45], [1.87, 2.91, 33.45], [1.87, 0.19, 33.45], [0.57, 1.97, 31.26], [5.72, 2.9, 31.31], [3.14, 3.81, 31.31], [4.39, 1.97, 29.22], [1.8, 2.87, 29.07], [1.88, 0.17, 28.94], [0.55, 2.18, 26.72], [5.67, 3.07, 26.99], [3.23, 3.88, 27.25], [3.15, 9.25, 48.65], [0.55, 10.13, 48.5], [5.73, 0.21, 48.74], [6.98, 9.24, 46.5], [4.41, 10.14, 46.48], [4.44, 7.45, 46.49], [3.14, 9.24, 44.31], [0.59, 10.16, 44.31], [5.71, 0.19, 44.31], [6.98, 9.24, 42.14], [4.43, 10.15, 42.14], [4.43, 7.44, 42.14], [0.58, 2.0, 39.97], [0.58, 10.15, 39.97], [5.71, 0.19, 39.97], [6.98, 9.24, 37.8], [4.43, 10.15, 37.8], [4.43, 7.44, 37.79], [3.14, 9.24, 35.62], [0.58, 10.15, 35.62], [5.71, 0.19, 35.62], [6.98, 9.24, 33.45], [4.43, 10.15, 33.45], [4.43, 7.44, 33.45], [3.13, 9.27, 31.25], [0.58, 10.15, 31.23], [5.72, 0.16, 31.27], [7.02, 9.25, 28.99], [4.46, 10.15, 29.06], [4.44, 7.44, 29.19], [3.5, 8.97, 26.74], [0.72, 10.18, 26.75], [5.62, 0.49, 26.95]], "largest_force_eV_per_A": 0.015}, "run_times": ["structure search with the learned potential PET-MAD and D3 (179 atoms): 400 s on 16 vCPUs (AMD EPYC).", "r²SCAN+rVV10 potentials and edges of a bulk crystal in our DFT code (2 atoms): 3 s on 16 vCPUs (AMD EPYC).", "HSE06 band edges of a bulk crystal in our DFT code (2 atoms): 8 s on 16 vCPUs (Intel Xeon).", "r²SCAN+rVV10 potentials and edges of a bulk crystal in our DFT code (3 atoms): 5 s on 16 vCPUs (AMD EPYC).", "HSE06 band edges of a bulk crystal in our DFT code (3 atoms): 75 s on 16 vCPUs (AMD EPYC).", "r²SCAN+rVV10 relaxation of a slab in our DFT code, 2 runs (99 to 179 atoms): 1,148 to 3,300 s each on 16 vCPUs (AMD EPYC, Intel Xeon).", "r²SCAN+rVV10 single point of a slab in our DFT code, 2 runs (99 to 179 atoms): 631 to 4,786 s each on 16 vCPUs (AMD EPYC).", "r²SCAN+rVV10 relaxation of a slab in our DFT code (80 atoms): 40 s on 16 vCPUs (Intel Xeon).", "r²SCAN+rVV10 single point of a slab in our DFT code (80 atoms): 30 s on 16 vCPUs (AMD EPYC)."]}